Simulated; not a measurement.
{"material": "amorphous Ge₂₁Sb₁₇Se₆₂", "family": "chalcogenide glasses", "design": {"Ge": 21, "As": 0, "Sb": 17, "Si": 0, "Ga": 0, "chalcogens": {"Se": 100}}, "nominal_atomic_percent": {"Ge": 21, "Sb": 17, "Se": 62.0}, "method": "One small cell of this glass, which a learned potential quenched from the melt. r²SCAN-D3 in the DFT code relaxed the atoms without spin, in a cell whose volume the potential had set, and HSE06 was run on the result. A gap lies between a cell's highest filled and lowest empty levels at Γ. The gap without tail states leaves about four orbitals per hundred atoms out of each band. The formation energy is from the elements' crystals, with no correction. The quench is many orders of magnitude faster than any real melt's, and the glass has no hydrogen or pores, so a deposited film may be denser or lighter. This composition may crystallise or unmix when it is really melted. In tests r²SCAN-D3 lowered the potential's resting cells by 20 to 75 meV/atom, so the potential's structures are approximate.", "check_against_measurements": "None of these values has been checked against measurements.", "atoms_in_the_cell": {"Ge": 17, "Sb": 14, "Se": 51}, "shows_crystalline_order": false, "formation_energy_ev_per_atom": -0.191, "r2scan_gap_ev": 1.125, "r2scan_gap_without_tail_states_ev": 1.591, "hse06_gap_ev": 1.532, "hse06_gap_without_tail_states_ev": 2.056, "relaxation": {"converged": true, "steps": 26, "energy_change_ev": -2.717, "largest_force_left_ev_per_angstrom": 0.058}, "structure_from_the_learned_potential": {"cubic_cell_side_angstrom": 13.674, "positions_angstrom": {"Ge": [[8.575, 4.222, 8.753], [3.557, 8.576, 2.737], [12.184, 2.882, 8.28], [12.343, 2.804, 4.631], [10.111, 4.814, 2.415], [0.989, 1.887, 2.599], [11.048, 13.164, 10.208], [11.844, 9.905, 10.998], [5.087, 11.682, 3.288], [9.715, 10.757, 12.2], [6.433, 4.891, 6.625], [6.639, 8.163, 5.086], [3.465, 6.445, 5.674], [1.773, 12.115, 7.732], [7.57, 12.112, 9.434], [0.063, 9.506, 3.355], [13.017, 10.156, 7.408]], "Sb": [[10.578, 4.691, 11.325], [10.856, 7.396, 0.259], [9.967, 9.959, 4.075], [5.356, 9.509, 13.304], [0.78, 5.686, 3.659], [7.892, 12.723, 1.319], [3.916, 1.398, 0.971], [5.224, 8.41, 9.886], [3.318, 5.725, 11.838], [1.4, 2.666, 10.597], [12.865, 12.783, 3.994], [6.525, 3.853, 1.66], [0.07, 6.727, 9.915], [4.782, 0.054, 8.151]], "Se": [[13.511, 8.403, 11.908], [13.033, 11.946, 10.747], [1.957, 3.241, 0.921], [9.722, 13.146, 12.167], [3.869, 3.533, 10.578], [11.659, 4.864, 0.598], [0.839, 3.351, 8.137], [12.754, 11.152, 1.976], [12.274, 9.027, 5.291], [0.318, 4.822, 11.732], [2.782, 6.988, 9.62], [5.356, 12.167, 0.732], [13.129, 12.56, 7.308], [6.471, 0.261, 10.404], [8.425, 9.343, 6.109], [2.688, 13.196, 9.645], [7.318, 12.486, 3.835], [8.951, 6.85, 1.994], [2.242, 10.029, 4.119], [11.288, 1.659, 6.426], [4.118, 10.355, 11.184], [3.112, 12.949, 6.017], [4.683, 8.348, 6.46], [0.089, 7.609, 1.979], [12.238, 1.48, 2.532], [11.359, 9.123, 8.753], [5.031, 2.315, 3.121], [4.119, 4.403, 6.694], [5.773, 6.826, 11.94], [7.176, 5.875, 4.59], [8.807, 2.837, 2.479], [9.653, 12.713, 8.339], [8.288, 3.488, 10.964], [3.545, 6.165, 3.224], [7.94, 10.092, 10.685], [10.384, 12.44, 4.703], [7.317, 6.217, 8.395], [11.414, 5.022, 4.464], [2.139, 13.532, 2.475], [8.836, 10.314, 0.758], [1.14, 6.757, 6.002], [5.953, 11.427, 7.82], [1.093, 2.755, 4.85], [9.536, 7.074, 11.698], [7.633, 2.876, 7.059], [10.901, 4.987, 8.478], [1.603, 9.748, 8.024], [5.954, 9.12, 2.913], [2.973, 8.859, 0.483], [11.849, 1.757, 10.368], [6.153, 2.41, 13.247]]}}, "structure_relaxed_by_dft": {"cubic_cell_side_angstrom": 13.674, "positions_angstrom": {"Ge": [[8.603, 4.242, 8.714], [3.377, 8.465, 2.912], [12.234, 2.771, 8.345], [12.43, 2.859, 4.634], [10.18, 4.899, 2.52], [0.945, 1.991, 2.418], [10.909, 13.13, 10.32], [11.822, 9.949, 10.762], [4.683, 11.586, 3.559], [9.765, 10.299, 12.366], [6.59, 4.935, 6.52], [6.571, 8.194, 4.922], [3.499, 6.259, 5.584], [1.723, 12.061, 7.602], [7.528, 12.114, 9.507], [13.435, 9.302, 3.361], [12.971, 9.929, 7.153]], "Sb": [[10.651, 4.587, 11.346], [11.042, 7.35, 0.199], [9.833, 10.099, 3.598], [5.463, 9.227, 13.274], [0.992, 5.45, 3.35], [7.444, 13.331, 2.28], [4.129, 1.219, 0.767], [5.594, 8.931, 9.801], [3.5, 5.914, 11.886], [1.381, 2.93, 10.929], [13.064, 12.478, 3.961], [6.622, 3.762, 1.539], [0.402, 7.042, 9.796], [4.721, 0.062, 8.272]], "Se": [[13.633, 8.674, 11.747], [12.978, 12.004, 10.49], [1.678, 3.589, 0.919], [9.73, 12.749, 12.331], [3.908, 3.511, 10.89], [11.623, 4.771, 0.61], [0.835, 3.366, 8.325], [12.297, 10.823, 1.924], [12.106, 8.667, 5.28], [0.418, 5.258, 11.758], [3.015, 6.983, 9.595], [5.273, 12.445, 1.067], [13.07, 12.337, 6.973], [6.342, 0.09, 10.596], [8.271, 9.453, 5.818], [2.548, 13.069, 9.59], [6.579, 12.66, 4.612], [9.144, 6.978, 2.025], [1.404, 10.663, 4.234], [11.353, 1.681, 6.427], [4.289, 10.471, 11.321], [3.133, 12.919, 5.994], [4.632, 8.239, 6.32], [0.288, 7.558, 1.882], [12.163, 1.814, 2.521], [11.325, 9.026, 8.576], [5.018, 2.272, 2.965], [4.32, 4.353, 6.714], [6.016, 6.987, 11.744], [7.121, 5.896, 4.424], [8.817, 3.027, 2.866], [9.569, 12.787, 8.407], [8.324, 3.404, 10.866], [3.683, 5.854, 3.207], [8.127, 9.923, 10.336], [10.503, 12.26, 4.819], [7.471, 6.28, 8.281], [11.558, 5.101, 4.52], [1.985, 13.636, 2.127], [8.471, 11.064, 1.54], [1.21, 6.592, 5.812], [5.958, 11.458, 7.817], [1.12, 2.678, 4.796], [9.755, 6.987, 11.601], [7.786, 2.927, 6.935], [10.987, 4.902, 8.529], [1.538, 9.649, 7.883], [5.853, 9.059, 2.829], [3.152, 8.596, 0.446], [11.843, 1.7, 10.425], [6.693, 2.011, 13.41]]}}, "run_times": ["a learned potential's quench at 0.5 K/ps in LAMMPS, 4 melts to a run, 4 runs (400 atoms): 5,108 to 6,836 s each on 4 vCPUs (AMD EPYC).", "a learned potential's quench of 6 small cells in LAMMPS (81 atoms): 241 s on 4 vCPUs (AMD EPYC).", "r²SCAN-D3 relaxation, 6 runs (81 to 82 atoms): 134 to 763 s each on 16 vCPUs (AMD EPYC, Intel Xeon).", "r²SCAN-D3 single point, 6 runs (81 to 82 atoms): 11 to 64 s each on 16 vCPUs (AMD EPYC, Intel Xeon).", "HSE06 single point, 6 runs (81 to 82 atoms): 29 to 91 s each on 16 vCPUs (AMD EPYC, Intel Xeon)."]}